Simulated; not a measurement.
{"material": "amorphous As₂₇Ge₇Se₅₆.₁Te₉.₉", "family": "chalcogenide glasses", "design": {"Ge": 7, "As": 27, "Sb": 0, "Si": 0, "Ga": 0, "chalcogens": {"Se": 85, "Te": 15}}, "nominal_atomic_percent": {"As": 27, "Ge": 7, "Se": 56.1, "Te": 9.9}, "method": "One small cell of this glass, which a learned potential quenched from the melt. r²SCAN-D3 in the DFT code relaxed the atoms without spin, in a cell whose volume the potential had set, and HSE06 was run on the result. A gap lies between a cell's highest filled and lowest empty levels at Γ. The gap without tail states leaves about four orbitals per hundred atoms out of each band. The formation energy is from the elements' crystals, with no correction. The quench is many orders of magnitude faster than any real melt's, and the glass has no hydrogen or pores, so a deposited film may be denser or lighter. This composition may crystallise or unmix when it is really melted. In tests r²SCAN-D3 lowered the potential's resting cells by 20 to 75 meV/atom, so the potential's structures are approximate.", "check_against_measurements": "None of these values has been checked against measurements.", "atoms_in_the_cell": {"As": 22, "Ge": 6, "Se": 45, "Te": 8}, "shows_crystalline_order": false, "formation_energy_ev_per_atom": -0.046, "r2scan_gap_ev": 0.646, "r2scan_gap_without_tail_states_ev": 1.495, "hse06_gap_ev": 1.075, "hse06_gap_without_tail_states_ev": 1.983, "relaxation": {"converged": true, "steps": 10, "energy_change_ev": -1.398, "largest_force_left_ev_per_angstrom": 0.04}, "structure_from_the_learned_potential": {"cubic_cell_side_angstrom": 13.647, "positions_angstrom": {"As": [[2.543, 2.646, 10.092], [12.192, 9.012, 8.311], [0.493, 7.333, 12.193], [4.609, 13.369, 7.986], [10.454, 5.452, 2.655], [6.096, 8.438, 1.703], [10.957, 12.207, 10.838], [13.23, 11.907, 4.003], [3.231, 6.832, 6.501], [4.017, 0.39, 2.007], [0.976, 0.696, 5.691], [6.79, 5.361, 13.328], [3.606, 5.198, 3.34], [6.188, 12.573, 12.871], [10.523, 1.965, 1.474], [8.798, 10.832, 8.098], [3.656, 6.797, 13.227], [5.869, 3.293, 8.726], [11.643, 7.388, 1.567], [10.45, 8.188, 5.042], [8.484, 0.798, 9.313], [0.738, 3.924, 4.579]], "Ge": [[12.086, 3.129, 7.273], [9.296, 3.168, 8.651], [8.197, 0.731, 3.924], [4.314, 9.757, 7.167], [6.387, 12.265, 5.295], [5.892, 1.924, 1.388]], "Se": [[10.837, 12.119, 8.434], [6.438, 10.019, 6.039], [3.053, 3.185, 4.561], [4.181, 4.419, 10.053], [0.178, 6.078, 10.112], [11.554, 6.059, 4.687], [7.689, 4.841, 9.186], [6.924, 6.165, 1.961], [5.029, 6.264, 4.985], [12.509, 0.842, 6.854], [12.05, 3.791, 1.951], [7.506, 0.758, 0.125], [12.228, 0.68, 0.338], [5.032, 3.727, 0.082], [1.062, 10.332, 2.972], [7.889, 0.215, 6.234], [9.901, 3.494, 6.373], [13.16, 13.222, 10.697], [7.082, 2.752, 3.298], [0.355, 4.479, 6.909], [2.705, 9.051, 5.591], [10.535, 0.804, 3.595], [6.508, 1.675, 10.386], [7.349, 11.956, 9.562], [0.47, 0.424, 3.31], [9.801, 0.624, 11.323], [3.69, 8.164, 1.608], [10.498, 7.287, 8.395], [0.837, 11.967, 6.067], [0.636, 7.759, 8.556], [4.522, 11.977, 0.886], [3.443, 11.377, 8.719], [4.235, 13.164, 5.578], [2.99, 1.552, 7.975], [12.426, 9.267, 5.913], [10.084, 7.68, 13.403], [1.568, 5.608, 13.486], [2.592, 8.416, 11.755], [4.603, 7.716, 8.323], [7.246, 12.357, 3.094], [10.589, 9.149, 2.798], [11.47, 3.461, 9.57], [8.753, 3.939, 13.091], [1.411, 6.113, 3.809], [7.941, 10.945, 13.345]], "Te": [[0.766, 11.078, 11.026], [11.543, 11.913, 0.787], [10.456, 5.54, 12.06], [6.543, 8.911, 12.754], [8.915, 8.747, 9.76], [3.492, 0.66, 11.612], [0.423, 10.808, 0.431], [2.239, 1.317, 0.285]]}}, "structure_relaxed_by_dft": {"cubic_cell_side_angstrom": 13.647, "positions_angstrom": {"As": [[2.574, 2.806, 10.21], [12.418, 8.954, 8.186], [0.482, 7.27, 12.164], [4.568, 13.556, 8.1], [10.458, 5.357, 2.49], [6.055, 8.436, 1.63], [10.826, 12.032, 10.65], [13.231, 11.94, 3.809], [3.395, 6.833, 6.656], [3.912, 0.285, 1.945], [0.918, 0.76, 5.606], [6.777, 5.314, 13.305], [3.868, 5.242, 3.474], [6.322, 12.572, 12.733], [10.408, 1.972, 1.601], [8.8, 10.756, 7.786], [3.581, 6.821, 13.327], [5.981, 3.299, 8.806], [11.68, 7.29, 1.472], [10.652, 7.964, 5.082], [8.352, 0.663, 9.306], [0.956, 3.93, 4.672]], "Ge": [[12.169, 3.145, 7.358], [9.346, 3.001, 8.686], [8.081, 0.792, 3.931], [4.257, 9.873, 7.314], [6.261, 12.431, 5.367], [5.82, 1.821, 1.38]], "Se": [[10.715, 12.219, 8.294], [6.188, 10.164, 5.931], [3.236, 3.199, 4.682], [4.31, 4.5, 10.049], [0.393, 6.07, 10.07], [11.772, 5.929, 4.44], [7.827, 4.793, 9.278], [7.015, 6.255, 1.879], [5.213, 6.375, 5.129], [12.581, 0.85, 6.913], [12.077, 3.682, 1.852], [7.554, 0.654, 0.228], [11.908, 0.698, 0.151], [5.068, 3.624, 0.014], [1.335, 10.85, 2.538], [7.922, 0.281, 6.245], [10.025, 3.656, 6.469], [13.029, 13.103, 10.845], [6.963, 2.789, 3.251], [0.443, 4.49, 7.005], [2.586, 9.004, 5.873], [10.425, 0.78, 3.671], [6.502, 1.657, 10.497], [7.24, 11.211, 9.492], [0.11, 0.623, 3.33], [9.654, 0.419, 11.3], [3.666, 8.029, 1.768], [10.879, 7.168, 8.25], [0.885, 11.975, 5.845], [0.948, 7.82, 8.65], [4.441, 12.043, 0.566], [3.361, 11.522, 8.769], [4.209, 13.514, 5.707], [2.817, 1.613, 8.141], [12.638, 9.119, 5.747], [10.307, 7.952, 13.228], [1.564, 5.526, 13.485], [2.564, 8.48, 11.868], [4.784, 7.847, 8.397], [6.917, 12.526, 3.102], [10.514, 8.933, 2.801], [11.55, 3.197, 9.665], [8.941, 4.203, 13.269], [1.634, 6.117, 3.889], [7.887, 10.837, 13.385]], "Te": [[0.807, 11.207, 11.626], [11.213, 11.989, 0.795], [10.3, 5.83, 11.84], [6.47, 8.865, 12.688], [8.995, 8.747, 9.372], [3.283, 0.756, 11.68], [13.478, 10.332, 0.512], [2.008, 1.285, 0.432]]}}, "run_times": ["a learned potential's quench at 0.5 K/ps in LAMMPS, 4 melts to a run, 4 runs (399 to 401 atoms): 4,394 to 4,482 s each on 4 vCPUs (Intel Xeon).", "a learned potential's quench of 6 small cells in LAMMPS (82 atoms): 174 s on 4 vCPUs (Intel Xeon).", "r²SCAN-D3 relaxation, 6 runs (80 to 82 atoms): 172 to 511 s each on 16 vCPUs (AMD EPYC, Intel Xeon).", "r²SCAN-D3 single point, 6 runs (80 to 82 atoms): 11 to 19 s each on 16 vCPUs (AMD EPYC, Intel Xeon).", "HSE06 single point, 6 runs (80 to 82 atoms): 28 to 48 s each on 16 vCPUs (AMD EPYC, Intel Xeon)."]}